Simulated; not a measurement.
{"series": "Local modes of Al_Mg–B_Mg in rock-salt MgO, by charge", "what_changes": "the charge", "about": "These values are gathered from the members' own records, and the series may have further members that aren't given here. A pair of members is compared in the methods that have both. The methods disagree on it if two put it in opposite orders, each by more than any stated margin, and it's otherwise too close to tell if one is within that margin. Signs are counted likewise. A percentage is null where the mean size is within the margin. Agreement between methods doesn't show that they're right.", "quantities": [{"quantity": "the harmonic wavenumber of the highest local vibrational mode of the defect's light atoms and their neighbours, in cm⁻¹", "methods_and_checks": ["Plane-wave PAW DFT in VASP, by finite displacements, in cells of 64 to 224 sites. Each method relaxes the defect itself, on one fixed lattice. A mode counts as local only outside the host's phonon bands, so a defect with none may still vibrate faster than one whose mode lies in a gap between them. Another method's value is for the mode that is highest in r²SCAN, though it may not be that method's own highest. It's r²SCAN's value times their ratio, which may be from a smaller cell or fewer k-points. A small v is a vacancy. For modes of heavier atoms, r²SCAN passed a check against 45 measured lines in semiconductors, with none in an oxide. It found no mode for one. Its harmonic values of the rest were 2.0% off on average and 9% at worst, and its changes between defects in one host were 8% off, with the right sign in 269 of the 270 that were over 3%. HSE06 was about 2% off, and PBEsol and RPBE 3 to 4% too low."], "members": [{"member": "+1", "note": "In r²SCAN it lies 10% above the host's phonon bands. The light atom with the largest share is B (67%), which is nearest to O at 1.54 Å and O at 1.55 Å.", "r²SCAN": 774.0, "HSE06": 785.0, "RPBE": 721.0}, {"member": "+2", "note": "In r²SCAN it lies 65% above the host's phonon bands. The light atom with the largest share is B (74%), which is nearest to O at 1.40 Å and O at 1.40 Å.", "r²SCAN": 1160.0, "HSE06": 1191.0, "PBEsol": 1146.0, "RPBE": 1136.0}], "agreement": {"margin": 10.0, "all methods": {"on_each_member's_sign": {"agree": 2, "disagree": 0}, "on_each_pair's_order": {"agree": 1, "disagree": 0}}, "HSE06 against r²SCAN": {"on_each_member's_sign": {"agree": 2, "disagree": 0}, "on_each_pair's_order": {"agree": 1, "disagree": 0}, "mean_difference": 21.0, "mean_absolute_difference_as_percent_of_the_mean_size": 2.2, "mean_absolute_difference_in_changes_between_members_as_percent_of_their_mean_size": 5.2}, "RPBE against r²SCAN": {"on_each_member's_sign": {"agree": 2, "disagree": 0}, "on_each_pair's_order": {"agree": 1, "disagree": 0}, "mean_difference": -38.5, "mean_absolute_difference_as_percent_of_the_mean_size": 4.0, "mean_absolute_difference_in_changes_between_members_as_percent_of_their_mean_size": 7.5}}}]}